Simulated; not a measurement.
{"formula": "Sr3PdIrO6", "space_group": "C2/c", "property": "Bader charges", "method": {"name": "r²SCAN, with Bader's analysis of the density", "program": "our DFT code", "known_error": "In our tests on over 100 crystals, our DFT code's and VASP's mean charges of an element differed by 0.01 e in the median, and by about 0.3 e at most, in perchlorates, where our DFT code's match a calculation with all the electrons."}, "notes": ["Sites are numbered by element in the order of the structure's list, and are given only where an element's atoms differ by 0.05 e or more.", "A Bader charge is not an oxidation state: in a salt it's usually smaller, and in an alloy it also counts how the atoms share the space.", "Our own script averages the atoms' charges, and gives any maximum of the density on a bond between two like atoms of a non-metal or metalloid to those atoms.", "The values leave out spin–orbit coupling.", "The remaining notes are on the crystal's structure and ground state.", "The ground state's two gaps alone don't show whether spin–orbit coupling has inverted the bands.", "The magnetic orders were compared without spin–orbit coupling, which is strong on Ir, and can change which is lowest.", "r²SCAN can choose the wrong magnetic order, or give one to a crystal that really has none."], "caution": "The crystal's structure or ground state is in some doubt; see the notes after the results.", "structure": {"cell": {"a": 9.442, "b": 9.793, "c": 6.757, "beta": 90.35}, "sites": [["Sr", "4e", 0, 0.5978, 0.25], ["Sr", "8f", 0.1843, 0.0763, 0.6249], ["Pd", "4e", 0, 0.1804, 0.25], ["Ir", "4c", 0.25, 0.25, 0], ["O", "8f", 0.0564, 0.1652, 0.9584], ["O", "8f", 0.153, 0.4269, 0.0658], ["O", "8f", 0.2163, 0.1801, 0.2812]], "relaxed_in": "r²SCAN", "starting_structure": "a guess, made by putting other elements into another crystal's structure, and relaxing or resizing it with learned potentials"}, "values": {"mean_charges_e": {"Sr": 1.6, "Pd": 0.73, "Ir": 1.63, "O": -1.19}, "charges_of_unlike_sites_e": {"O1": -1.15, "O2": -1.27, "O3": -1.16}, "mean_basin_volumes_Å3": {"Sr": 16.2, "Pd": 17.3, "Ir": 11.8, "O": 13.1}}, "ground_state": {"method": "r²SCAN", "program": "our DFT code", "energy_above_hull_meV_per_atom": 7, "magnetic_order": "antiferromagnetic"}, "notes_on_the_results": {"notes": ["The remaining notes are on the crystal's structure and ground state.", "Without a U, the gap in r²SCAN of a compound with moments on an open d shell can be several times too narrow."]}, "run_times": {"this_property": ["Our DFT code, r²SCAN single point with Bader charges (22 atoms, 128 k-points, spin-polarised): 72 s on 16 vCPUs (AMD EPYC)."]}}